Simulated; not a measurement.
{"formula": "Ba8Bi5Se", "space_group": "I-4", "property": "plasma frequency and Fermi velocity", "method": {"name": "r²SCAN+rVV10", "program": "The DFT code and BoltzTraP2 26.3.1", "known_error": "In our tests on 28 metals, its plasma frequencies missed the measured ones by 13% in the median and were mostly too high, most of all in the magnets Fe and FeSn, at 1.7 and 2.6 times the measured."}, "notes": ["BoltzTraP2 interpolated the bands from 144 irreducible k-points. The sums over the Fermi surface are at 300 K, without spin–orbit coupling. The plasma frequency is Drude's, unscreened. All electrons are taken to have one mean free path λ, which isn't calculated. Correlations that make electrons heavier are left out."], "caution": "The crystal's structure or ground state is in some doubt; see the notes after the results.", "structure": {"cell": {"a": 10.472, "c": 10.525}, "sites": [["Ba", "8g", 0.0693, 0.1869, 0.2998], ["Ba", "8g", 0.0732, 0.3236, 0.9468], ["Bi", "2a", 0, 0, 0], ["Bi", "8g", 0.1251, 0.2498, 0.6239], ["Se", "2c", 0, 0.5, 0.25]], "relaxed_in": "r²SCAN+rVV10", "starting_structure": "a guess, made by putting other elements into another crystal's structure, and relaxing or resizing it with learned potentials"}, "values": {"plasma_frequency_eV": 1.31, "rms_fermi_velocity_1e5_m_per_s": 2.04, "resistivity_times_mean_free_path_1e-16_ohm_m2": 64.4, "lowest_plasma_frequency_eV": 1.3, "highest_plasma_frequency_eV": 1.34, "resistivity_times_mean_free_path_along_best_axis_1e-16_ohm_m2": 61.8, "resistivity_times_mean_free_path_along_worst_axis_1e-16_ohm_m2": 65.8}, "ground_state": {"method": "r²SCAN+rVV10", "program": "dft", "energy_above_hull_meV_per_atom": 9, "magnetic_order": "none"}, "notes_on_the_results": {"notes": ["The plasma frequency is 1.30 eV in the ab plane and 1.34 along c, with a root mean square of 1.31. On their own k-mesh, these sums have 0.66 states per eV and atom at the Fermi level.", "The resistivity times λ is 65.8 × 10⁻¹⁶ Ω m² in the ab plane and 61.8 along c, with a harmonic mean of 64.4.", "The remaining notes are on the crystal's structure and ground state.", "The ground state's Fermi level lies about 0.3 eV below a gap of about 1.1 eV, with 1 hole between them for every 14 atoms.", "Spin–orbit coupling takes the ground state's density of states at the Fermi level from 0.64 to 0.33 per eV per atom. So large a change may come from a sharp peak, and is then unreliable."]}, "run_times": {"this_property": ["r²SCAN+rVV10 single point with band energies, 5 runs (14 atoms, 96 k-points): from 17 s (bands at 21 k-points) to 1.7 min (bands at 320 k-points) on 16 vCPUs (AMD EPYC), summing to 4.7 min.", "BoltzTraP2, band interpolation and Boltzmann transport, 3 runs (14 atoms): from 2 s (5 bands, 21 irreducible k-points) to 3 s (6 bands, 144 irreducible k-points) on 4 vCPUs (Intel Xeon), summing to 7 s.", "Together these used 75 vCPU-minutes."]}}